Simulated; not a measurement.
{"formula": "Ti2PdGe2", "space_group": "C2/m", "property": "orbital make-up of the electronic states", "method": {"name": "r²SCAN, with Löwdin's projections of the states", "program": "our DFT code", "known_error": "In our tests on 61 crystals, our DFT code and VASP agreed within 0.05 eV on a centre and 1 point on a share nine times in ten, but another choice of orbitals often changes a share by 10 to 60% of itself, and typically moves a centre by 0.1 eV, or by 0.3 for an early metal's d and 0.7 for a metal's p."}, "notes": ["Our DFT code projects the states on free atoms' orbitals, made orthogonal by Löwdin's method, and our own script averages over energy, so counts and shares are approximate.", "A shell's centre is the mean energy of the middle 80% of its filled states, over all its element's atoms, and its marks are the means around their 10% and 90% points. Its count includes its share of the bonds, so a formally empty shell has one too.", "Energies are from the Fermi level, and states are counted down to −12 eV, or −17 for Ti 3d, Ge 4s and Ge 4p. A shell may have gaps between its marks, so its centre is a mean and needn't be a level. Weight in a distant band can pull a mark far out, and the centre too.", "Densities of states are of both spins, and are converged to about 5%, except beside narrow peaks and in dips. Those at the Fermi level are averaged over about 0.1 eV, so beside a steep edge they take in its tail.", "The rest of the states lies in shells that aren't named, such as most elements' outer s, or in no orbital, as between the atoms. Most metals' empty p shells aren't projected on, so their neighbours' counts and shares take in part of that weight."], "structure": {"cell": {"a": 10.078, "b": 3.907, "c": 9.188, "beta": 117.81}, "sites": [["Ti", "4i", 0.0114, 0, 0.1842], ["Ti", "4i", 0.1871, 0, 0.5957], ["Pd", "4i", 0.2895, 0, 0.1427], ["Ge", "4i", 0.3662, 0, 0.918], ["Ge", "4i", 0.4599, 0, 0.6112]], "relaxed_in": "r²SCAN", "starting_structure": "a guess, made by putting other elements into a known structure and scaling its cell"}, "values": {"filled_shells": {"Ti 3d": {"electrons_per_atom": 2.9, "centre_eV": -1.7, "lower_mark_eV": -5.2, "upper_mark_eV": -0.2}, "Pd 4d": {"electrons_per_atom": 9.2, "centre_eV": -4.15, "lower_mark_eV": -5.8, "upper_mark_eV": -2.1}, "Ge 4s": {"electrons_per_atom": 1.4, "centre_eV": -9.52, "lower_mark_eV": -11.6, "upper_mark_eV": -4.6}, "Ge 4p": {"electrons_per_atom": 3.1, "centre_eV": -3.71, "lower_mark_eV": -7.0, "upper_mark_eV": -1.3}}, "states_at_the_fermi_level_per_eV_per_atom": 0.53, "mean_states_per_eV_per_atom_in_ranges_from_the_fermi_level": {"−1.5 to 0 eV": 0.61, "−0.3 to 0 eV": 0.62, "0 to 0.3 eV": 0.6, "0 to 1.5 eV": 0.89}, "shares_at_the_fermi_level_percent": {"Ti 3d": 80, "Ge 4p": 8, "Pd 4d": 7, "Ge 4s": 1, "the rest": 5}, "states_at_the_fermi_level_per_eV_per_atom_of_its_element": {"Ti 3d": 1.07, "Pd 4d": 0.18, "Ge 4s": 0.007, "Ge 4p": 0.11}}, "ground_state": {"method": "r²SCAN", "program": "our DFT code", "energy_above_hull_meV_per_atom": 108, "magnetic_order": "none"}, "notes_on_the_results": {"notes": ["Within 1.5 eV of the Fermi level the density of states, per eV and atom and averaged over about 0.1 eV, is highest (1.37) at +1.45 eV. Within 1.5 eV of the Fermi level it is lowest (0.47) at −0.95 eV."]}, "run_times": {"this_property": ["Our DFT code, r²SCAN single point with density of states (10 atoms, 10×10×10 k-mesh, 19×19×19 k-mesh for the density of states): 1.7 min on 16 vCPUs (AMD EPYC)."]}}